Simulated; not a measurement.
{"formula": "CmSb3S6", "space_group": "P2_1/m", "property": "orbital make-up of the electronic states", "method": {"name": "r²SCAN+rVV10, with Löwdin's projections of the states", "program": "our DFT code", "known_error": "In our tests on 61 crystals, our DFT code and VASP agreed within 0.05 eV on a centre and 1 point on a share nine times in ten, but another choice of orbitals often changes a share by 10 to 60% of itself, and typically moves a centre by 0.1 eV, or by 0.3 for an early metal's d and 0.7 for a metal's p."}, "notes": ["Our DFT code projects the states on free atoms' orbitals, made orthogonal by Löwdin's method, and our own script averages over energy, so counts and shares are approximate.", "A shell's centre is the mean energy of the middle 80% of its filled states, over all its element's atoms, and its marks are the means around their 10% and 90% points. Its count includes its share of the bonds, so a formally empty shell has one too.", "Energies are from the valence-band top, and states are counted down to −12 eV, or −17 for Cm 6d, Sb 5s, Sb 5p and S 3p. A shell may have gaps between its marks, so its centre is a mean and needn't be a level. Weight in a distant band can pull a mark far out, and the centre too.", "In reality the 5f states of Cm are much changed by spin–orbit coupling and by correlation, which are left out, so their figures are only a rough guide.", "The shares of the highest filled and the lowest empty state are means over any states that are degenerate with them. Those within 0.3 eV can differ, since a flatter band nearby can outweigh that state.", "The rest of the states lies in shells that aren't named, such as most elements' outer s, or in no orbital, as between the atoms. Most metals' empty p shells aren't projected on, so their neighbours' counts and shares take in part of that weight.", "The d shell of Cm is wide enough to take in part of the neighbours' states, so its weight in the filled states can be too high.", "These states are calculated without spin–orbit coupling, which would split Sb 5p.", "The remaining notes are on the crystal's structure and ground state.", "Nearly all the compounds of Cm from which the hull is built are copies of like elements' compounds, so a missing competing phase is likelier than usual.", "Without spin–orbit coupling, a narrow gap in r²SCAN+rVV10 of a compound of Sb, Te, Hg or Tl can be too wide as well as too narrow.", "r²SCAN+rVV10 can choose the wrong magnetic order, or give one to a crystal that really has none."], "structure": {"cell": {"a": 11.282, "b": 3.842, "c": 11.576, "beta": 99.22}, "sites": [["Cm", "2e", 0.1846, 0.25, 0.0242], ["Sb", "2e", 0.3364, 0.25, 0.4117], ["Sb", "2e", 0.58, 0.25, 0.1647], ["Sb", "2e", 0.9773, 0.25, 0.7022], ["S", "2e", 0.1194, 0.25, 0.4438], ["S", "2e", 0.2722, 0.25, 0.7916], ["S", "2e", 0.6236, 0.25, 0.4452], ["S", "2e", 0.6212, 0.25, 0.9627], ["S", "2e", 0.7911, 0.25, 0.7861], ["S", "2e", 0.9585, 0.25, 0.114]], "relaxed_in": "r²SCAN+rVV10", "starting_structure": "a guess, made by putting other elements into another crystal's structure, with its cell estimated from like compounds, by learned potentials and a fit to DFT's volumes"}, "values": {"filled_shells": {"Cm 6d": {"electrons_per_atom": 1.9, "centre_eV": null, "lower_mark_eV": null, "upper_mark_eV": -1.2}, "Cm 5f": {"electrons_per_atom": 7.1, "centre_eV": -2.68, "lower_mark_eV": -3.1, "upper_mark_eV": -1.9}, "Sb 5s": {"electrons_per_atom": 1.9, "centre_eV": -8.36, "lower_mark_eV": -13.8, "upper_mark_eV": -1.5}, "Sb 5p": {"electrons_per_atom": 2.4, "centre_eV": null, "lower_mark_eV": null, "upper_mark_eV": -1.6}, "S 3p": {"electrons_per_atom": 4.6, "centre_eV": -2.76, "lower_mark_eV": -5.7, "upper_mark_eV": -1.0}}, "shares_within_0.3_eV_of_the_valence_band_top_percent": {"S 3p": 72, "Sb 5p": 11, "Sb 5s": 11, "Cm 5f": 2, "Cm 6d": 1, "the rest": 3}, "shares_within_0.3_eV_of_the_conduction_band_bottom_percent": {"Sb 5p": 50, "S 3p": 20, "Sb 5s": 7, "Cm 6d": 4, "Cm 5f": 1, "the rest": 17}, "shares_of_the_highest_filled_state_percent": {"S 3p": 76, "Sb 5s": 9, "Sb 5p": 9, "Cm 5f": 3, "Cm 6d": 1, "the rest": 2}, "shares_of_the_lowest_empty_state_percent": {"Sb 5p": 51, "S 3p": 19, "Sb 5s": 8, "Cm 6d": 3, "Cm 5f": 1, "the rest": 18}}, "ground_state": {"method": "r²SCAN+rVV10", "program": "our DFT code", "energy_above_hull_meV_per_atom": 3, "magnetic_order": "antiferromagnetic"}, "notes_on_the_results": {"notes": ["Part of Cm 6d lies far down, among the s bands, which pull its lower mark down to −12.7 eV, and can pull its centre too, which comes out at −4.49 eV, so neither is given as a value.", "Part of Sb 5p lies far down, among the s bands, which pull its lower mark down to −12.3 eV, and can pull its centre too, which comes out at −4.57 eV, so neither is given as a value."]}, "run_times": {"this_property": ["Our DFT code, r²SCAN+rVV10 single point with density of states (20 atoms, 63 k-points, 375-point k-mesh for the density of states, spin-polarised): 4.1 min on 16 vCPUs (Intel Xeon)."]}}